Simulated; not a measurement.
{"formula": "La2Cu3Ga", "space_group": "Pmm2", "property": "plasma frequency and Fermi velocity", "method": {"name": "r²SCAN", "program": "The DFT code and BoltzTraP2 26.3.1", "known_error": "In our tests on 28 metals, its plasma frequencies missed the measured ones by 13% in the median and were mostly too high, most of all in the magnets Fe and FeSn, at 1.7 and 2.6 times the measured."}, "notes": ["BoltzTraP2 interpolated the bands from 696 irreducible k-points. The sums over the Fermi surface are at 300 K, without spin–orbit coupling. The plasma frequency is Drude's, unscreened. All electrons are taken to have one mean free path λ, which isn't calculated. Correlations that make electrons heavier are left out."], "values": {"plasma_frequency_eV": 3.74, "rms_fermi_velocity_1e5_m_per_s": 4.51, "resistivity_times_mean_free_path_1e-16_ohm_m2": 16.9, "lowest_plasma_frequency_eV": 2.95, "highest_plasma_frequency_eV": 4.2, "resistivity_times_mean_free_path_along_best_axis_1e-16_ohm_m2": 14.2, "resistivity_times_mean_free_path_along_worst_axis_1e-16_ohm_m2": 25.3}, "structure": {"cell": {"a": 3.853, "b": 4.362, "c": 7.624}, "sites": [["La", "1a", 0, 0, 0], ["La", "1b", 0, 0.5, 0.4861], ["Cu", "1c", 0.5, 0, 0.3297], ["Cu", "1c", 0.5, 0, 0.6615], ["Cu", "1d", 0.5, 0.5, 0.1562], ["Ga", "1d", 0.5, 0.5, 0.8204]], "relaxed_in": "r²SCAN", "starting_structure": "a guess, made by putting other elements into a known structure and scaling its cell"}, "ground_state": {"method": "r²SCAN", "program": "dft", "energy_above_hull_meV_per_atom": 24, "magnetic_order": "none"}, "notes_on_the_results": {"notes": ["The plasma frequency is 4.20 eV along c, 3.96 along a and 2.95 along b, with a root mean square of 3.74. On their own k-mesh, these sums have 0.56 states per eV and atom at the Fermi level.", "The resistivity times λ is 14.2 × 10⁻¹⁶ Ω m² along a, 14.8 along c and 25.3 along b, with a harmonic mean of 16.9."]}, "run_times": {"this_property": ["r²SCAN single point with band energies (6 atoms, 336 k-points, bands at 115 k-points): 24 s on 4 vCPUs (Intel Xeon).", "r²SCAN single point with band energies, 4 runs (6 atoms, 336 k-points): from 12 s (bands at 696 k-points) to 25 s (bands at 320 k-points) on 16 vCPUs, summing to 67 s.", "BoltzTraP2, band interpolation and Boltzmann transport, 3 runs (6 atoms, 7 bands): from 5 s (115 irreducible k-points) to 6 s (696 irreducible k-points) on 4 vCPUs (AMD EPYC), summing to 16 s.", "Together these used 21 vCPU-minutes."]}}